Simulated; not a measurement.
{"series": "Ordered monolayers: R–SH → RS* + ½ H₂; bare WC(0001), ending in W; 4.55 molecules per nm²", "what_changes": "the tail", "about": "These values are gathered from the members' own records, and the series may have further members that aren't given here. A pair of members is compared in the methods that have both. The methods disagree on it if two put it in opposite orders, each by more than any stated margin, and it's otherwise too close to tell if one is within that margin. Signs are counted likewise. A percentage is null where the mean size is within the margin. Agreement between methods doesn't show that they're right.", "quantities": [{"quantity": "the energy of the equation, per molecule, in eV", "methods_and_checks": ["Plane-wave PAW DFT in VASP 6.6.1, at 0 K with no vibrations. rev-vdW-DF2 relaxed the structures, and r²SCAN+rVV10, optB88-vdW and BEEF-vdW are single points on those. These calculations missed our marks against measured monolayers, as their changes of work function are off by 69 to 87%, mostly too negative, and their energies are unchecked. A second, harder search of 55 random layers found a packing over 0.1 eV lower for 3 of them, by up to 0.3 eV (16%). It moved their changes of work function, which depend strongly on the packing, by about 0.14 eV (12%) on average, and by up to 1.6 eV."], "members": [{"member": "R = phenyl", "rev-vdW-DF2": -2.72, "r²SCAN+rVV10": -2.82, "optB88-vdW": -2.77, "BEEF-vdW": -2.3}, {"member": "R = octyl", "rev-vdW-DF2": -3.12, "r²SCAN+rVV10": -3.23, "optB88-vdW": -3.27, "BEEF-vdW": -2.49}, {"member": "R = dodecyl", "rev-vdW-DF2": -3.46, "r²SCAN+rVV10": -3.59, "optB88-vdW": -3.76, "BEEF-vdW": -2.75}, {"member": "R = octadecyl", "rev-vdW-DF2": -3.98, "r²SCAN+rVV10": -4.12, "optB88-vdW": -4.5, "BEEF-vdW": -3.11}], "agreement": {"margin": 0.1, "all methods": {"on_each_member's_sign": {"agree": 4, "disagree": 0}, "on_each_pair's_order": {"agree": 6, "disagree": 0}}, "r²SCAN+rVV10 against rev-vdW-DF2": {"on_each_member's_sign": {"agree": 4, "disagree": 0}, "on_each_pair's_order": {"agree": 6, "disagree": 0}, "mean_difference": -0.12, "mean_absolute_difference_as_percent_of_the_mean_size": 3.6, "mean_absolute_difference_in_changes_between_members_as_percent_of_their_mean_size": 3.4}, "optB88-vdW against rev-vdW-DF2": {"on_each_member's_sign": {"agree": 4, "disagree": 0}, "on_each_pair's_order": {"agree": 6, "disagree": 0}, "mean_difference": -0.255, "mean_absolute_difference_as_percent_of_the_mean_size": 7.7, "mean_absolute_difference_in_changes_between_members_as_percent_of_their_mean_size": 37.9}, "BEEF-vdW against rev-vdW-DF2": {"on_each_member's_sign": {"agree": 4, "disagree": 0}, "on_each_pair's_order": {"agree": 6, "disagree": 0}, "mean_difference": 0.658, "mean_absolute_difference_as_percent_of_the_mean_size": 19.8, "mean_absolute_difference_in_changes_between_members_as_percent_of_their_mean_size": 34.7}}}, {"quantity": "the change of work function, in eV", "methods_and_checks": ["Plane-wave PAW DFT in VASP 6.6.1, at 0 K with no vibrations. rev-vdW-DF2 relaxed the structures, and r²SCAN+rVV10, optB88-vdW and BEEF-vdW are single points on those. These calculations missed our marks against measured monolayers, as their changes of work function are off by 69 to 87%, mostly too negative, and their energies are unchecked. A second, harder search of 55 random layers found a packing over 0.1 eV lower for 3 of them, by up to 0.3 eV (16%). It moved their changes of work function, which depend strongly on the packing, by about 0.14 eV (12%) on average, and by up to 1.6 eV."], "members": [{"member": "R = phenyl", "rev-vdW-DF2": -2.18, "r²SCAN+rVV10": -2.44, "optB88-vdW": -2.13, "BEEF-vdW": -2.09}, {"member": "R = octyl", "rev-vdW-DF2": -2.27, "r²SCAN+rVV10": -2.55, "optB88-vdW": -2.23, "BEEF-vdW": -2.21}, {"member": "R = dodecyl", "rev-vdW-DF2": -2.27, "r²SCAN+rVV10": -2.55, "optB88-vdW": -2.23, "BEEF-vdW": -2.21}, {"member": "R = octadecyl", "rev-vdW-DF2": -2.27, "r²SCAN+rVV10": -2.55, "optB88-vdW": -2.23, "BEEF-vdW": -2.22}], "agreement": {"margin": 0.3, "all methods": {"on_each_member's_sign": {"agree": 4, "disagree": 0}, "on_each_pair's_order": {"agree": 0, "disagree": 0, "too_close_to_tell": 6}}, "r²SCAN+rVV10 against rev-vdW-DF2": {"on_each_member's_sign": {"agree": 4, "disagree": 0}, "on_each_pair's_order": {"agree": 0, "disagree": 0, "too_close_to_tell": 6}, "mean_difference": -0.275, "mean_absolute_difference_as_percent_of_the_mean_size": 12.2, "mean_absolute_difference_in_changes_between_members_as_percent_of_their_mean_size": null}, "optB88-vdW against rev-vdW-DF2": {"on_each_member's_sign": {"agree": 4, "disagree": 0}, "on_each_pair's_order": {"agree": 0, "disagree": 0, "too_close_to_tell": 6}, "mean_difference": 0.0425, "mean_absolute_difference_as_percent_of_the_mean_size": 1.9, "mean_absolute_difference_in_changes_between_members_as_percent_of_their_mean_size": null}, "BEEF-vdW against rev-vdW-DF2": {"on_each_member's_sign": {"agree": 4, "disagree": 0}, "on_each_pair's_order": {"agree": 0, "disagree": 0, "too_close_to_tell": 6}, "mean_difference": 0.065, "mean_absolute_difference_as_percent_of_the_mean_size": 2.9, "mean_absolute_difference_in_changes_between_members_as_percent_of_their_mean_size": null}}}]}